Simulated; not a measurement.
{"film": "amorphous In–Ga–Zn oxide (In:Ga:Zn = 5:1:3)", "defect": "a doubly ionised oxygen vacancy", "series": "Oxygen vacancies in whole cells of amorphous In–Ga–Zn oxides, from film to film", "method": "Plane-wave PAW DFT in our DFT code, at the one k-point (¼, ¼, ¼) and at the film's own fixed lattice. r²SCAN found the structures, with the middle of a smooth cutoff at 330 eV in the searches and then at 540 eV. HSE06, DD-PBE0 and HISS are single points at those structures, at 510 eV. DD-PBE0 has 1/ε∞ = 0.255 of exact exchange, by the film's calculated ε∞, and HISS is a double range-separated hybrid. An even number of electrons was relaxed without spin, and then tested for a lower magnetic state in r²SCAN, but not in the hybrids. \"HSE06, relaxed\" has each structure converged again in HSE06. The search alone was at the k-point (½, ½, ½). A site is named by the metals about its O in the perfect film. A vacancy's site is the O's place that is left over when all O are matched to those by the least movement. The vacancy was relaxed at every O, and again with each near O halfway into it. Further starts came from a learned potential, which relaxed nine hard shakes at every O, and annealed the 16 lowest sites for 16 ps at up to 900 K. The neutral vacancy was relaxed at every O and about the lowest ionised forms, with metals drawn together, but had no anneal of its own, which may raise the level. A neutral form counts only if it keeps its electrons, though one that gives them to the conduction band may lie lower. A minimum or a hop wasn't kept if its atoms that move over 0.5 Å (16 or more, for a neutral form) form a chain across the cell, and so join their own images. A glass can relax for good when it's disturbed. So at low or limiting minima the defect was undone and the film relaxed, and any gain of over 0.05 eV was added back there, and at each minimum that is nearer to that film than to the first. That test can miss a gain, so a low site may still owe some of its depth to one. It can also find a gain that a form hadn't taken, which puts that form too high. A vacancy's O was put back in its own place and in other holes, 24 of them for the lowest sites. Hops between those minima were then tried in rounds, the likeliest to carry the flow first, by nudged elastic bands, and each saddle was converged and relaxed down both sides. It gets the lesser of their gains, and lies no lower than either. A converged elastic band also joins its own ends, at its top, and a low one that failed to was run longer, with twice the images. A band can step over a narrow saddle or a gain, or pass through a minimum or a hop that spans the cell, and so may join its ends too low. A minimum's chain across the cell was counted from the first film. But once the search had ended, up to two refused minima of charge +2 were tested further, if they lay over 0.05 eV under the lowest and had no chain as counted from a film that had relaxed for good. Each was kept if it stayed that low after more tests for a gain, and also after allowing for its change against plain vacancies in a cell four times as large. A gain that those tests found was also added back at any kept minimum that is nearer to its film than to every earlier one. The long-range barrier is the top of the lowest way that was found from a site to its own periodic image, over the cell's lowest site, without the zero-point energy. The diffusivity D is that of one defect in equilibrium on the whole periodic network, as the mean of three axes. The search aims at the lowest way in any direction, so D is often that of one channel, which repeats from cell to cell. Rates are from harmonic transition-state theory with quantum modes and no thermal expansion, times Skodje and Truhlar's tunnelling factor for a parabolic barrier. A prefactor is one saddle's rate divided by exp(−barrier/kT), so it includes the zero-point energy, which the barrier leaves out. Every method's rate has r²SCAN's prefactor, in which any other mode within 15 cm⁻¹ of zero counts as 15. The modes are the whole cell's, at the search's settings. A site's share of the time includes its vibrations' free energy, and a rate from the lowest site counts only for that site's share. Only the sites and saddles that matter most were converged at 540 eV, and have their own hybrids and modes. The rest keep the search's energies, moved as those moved on average, though a hybrid can reorder them by a few tenths of an eV. A linear fit of ours, of the hybrids' energies to interatomic distances, then picked any further minima of charge +2 that a hybrid might put under the lowest, and up to three of those were converged too. One was passed over if it lay in another relaxed film, or if its own or a neighbour's undoing showed a gain in r²SCAN, or by that fit one of over half its depth in a hybrid. No value is the fit's. It also picked saddles to converge, where their assumed heights made a hybrid's way across seem too low or too high. A step's free energy is never taken as lower than that of either end. Where unconverged minima more than halved D in that way, the weightiest were converged too. A missed hop would make D too low, and a missed deeper site too high. A real film also has rarer and deeper sites than one cell, and other defects that trap, so fewer defects should move more slowly there. A formation energy has the Fermi level at the same method's conduction edge, with the atoms at rest, counts O from ½O₂ and H from ½H₂, and has Kumagai and Oba's correction for a charge's images, as the mean over the cell's converged structures at that charge. The level is the Fermi level at which the lowest forms that were found at the two charges tie, wherever they lie in the cell. It's counted from that edge, so one in the gap is negative. D is the vacancy's, as the net flow of O that it carries, and not a tracer's. D at the edge is for the Fermi level at the conduction edge, if the ionised vacancy freely becomes the cell's lowest neutral one, which is assumed not to move. That one's hops would raise it, and a lower neutral form would lower it. It leaves out the charge +1, and the change in vibrations between those two. In, Ga and Zn count as bonded to O within 2.65, 2.35 and 2.5 Å, and to H within 2.45, 2.2 and 2.25. A bond to O is broken or made if it passes that by 0.15 Å on both sides.", "film's_making": "The film is modelled by 6 cubic, periodic and stoichiometric cells of 168 atoms, with no surface and no hydrogen of their own. A learned potential cooled each from a melt, at 10 K/ps from 1,900 to 700 K, at no pressure. 2 more of this film's cells were dropped for beginning to crystallise. r²SCAN relaxed the cells to zero pressure, though a cube keeps a shear stress of about 1 GPa, and aged them: it put a vacancy (neutral, and +2) or a proton at each O, or a hydride beside each metal atom, relaxed, undid that and relaxed again, and kept any form that was over 0.04 eV lower with no O–O or metal–metal bond. A wider search can still find lower ones. A sputtered or ALD film isn't made so, and its structure may differ.", "known_errors": "An ionised vacancy's change fills much of so small a cell, so one cell's figures are rough. In six cells of different compositions, r²SCAN's search went on with more starts at every O, about 65% more hops and a longer anneal at 1,000 K. That found a lower way across in three, by 0.10 to 0.32 eV, and moved the barrier by 0.13 eV (root mean square; 9%) and D at 300 °C by 0.9 of a decade. In 12 cells the lowest site and the two weightiest saddles were converged again in a cell eight times as large, in r²SCAN at the lower cutoff and with no new search. The heights of 19 saddles moved by 0.27 eV (root mean square; 19% of the mean barrier), and by up to 0.8, while 5 didn't converge. None of those cells was of lowered density. A minimum that is nearer to several relaxed films than to the first takes the greatest of their gains, which may be too much. At the search's own sites every method takes r²SCAN's gain, which the lowest has in about a third of the cells. Some of a site's depth in a hybrid may be a gain of the film's that r²SCAN lacks. The remaining tests were of single hops in such films. At the full cutoff and with opposite finite differences, 12 hops' r²SCAN prefactors moved by 0.08 of a decade (root mean square; 20%), but the harmonic approximation itself wasn't tested. At the same structures, 31 r²SCAN barriers differed in VASP by 0.05 eV (root mean square; 6%). Against the RPA at the same structures, 36 barriers of defects with H were on average 12% lower in r²SCAN, and 7 to 8% in HSE06 and DD-PBE0, while HISS's scattered by 12%. For 24 of bare vacancies, the root mean square difference was 5% in HSE06 and DD-PBE0, 10% in r²SCAN and 14% in HISS.", "lab_check": "We found no measured barrier or rate that is known to be this defect's, so these values are unchecked. Models of films' anneals and transistors' drift that were built on like calculations have missed their tests against measurements.", "cell": {"name": "cell 2", "atoms": "In40 Ga8 Zn24 O96", "side_Å": 12.97, "film's_density_g/cm³": 6.31, "defects_per_cm³": "5e+20"}, "search": "718 relaxations and 720 tried hops gave 660 minima and 397 saddles that were kept. Of those, 8 sites and 10 tops were converged at 540 eV and kept, which in r²SCAN at 300 °C have 95% of the defect's time and 77% of the resistance. The main ones are given.", "lowest_sites": [{"site": "O 98 (In2Zn2)", "film's_change": {"furthest_move": "O by 2.15 Å", "move_over_0.5_Å": "13 O, 7 Zn, 1 Ga and 6 In", "bonds_broken": "7 In–O, 1 Ga–O and 9 Zn–O", "bonds_made": "9 In–O, 1 Ga–O and 7 Zn–O"}, "over_the_lowest_eV": {"r²SCAN": 0.0, "HSE06": 0.0, "DD-PBE0": 0.0, "HISS": 0.0, "HSE06, relaxed": 0.0}, "share_of_the_defect's_time_in_r²SCAN": {"100 °C": "7%", "400 °C": "1%"}, "notes": ["The site and the change that are given are counted from the first film, by which this form spans the cell. It lies nearer to a film that has itself relaxed, in which it's the vacancy of an O on In3Zn, 8.4 Å from that site, and moves 3 atoms by over 0.5 Å. It was kept after the search had ended, so no hop from it or neutral form about it was tried, and the barrier and D take the search's way across, which wasn't sought in its own film.", "In r²SCAN at the search's settings it lies 0.17 eV (13% of the long-range barrier) under the lowest site that the search kept. Relaxed again in a cell four times as large, where its form may change, it falls by 0.03 eV (2%) against plain vacancies, which isn't included.", "Its own film has gained 0.15 eV in the search's r²SCAN, and at the higher cutoffs 0.17 eV in r²SCAN, 0.08 eV in HSE06, 0.07 eV in DD-PBE0 and −0.04 eV in HISS. Each method had its own gain added back, with HSE06's for relaxed HSE06. A further 0.10 eV was added in every method, for a lower film that its own or another minimum's test found. For D that gain is a free energy, with both films' vibrations, and is never under zero. The search's own sites lack those corrections, so their shares of the time don't quite compare, and for D at the edge the neutral form has the vibrations of the lowest of them."]}, {"site": "O 162 (In3Zn)", "film's_change": {"furthest_move": "Ga by 1.27 Å", "move_over_0.5_Å": "1 Ga, 3 Zn, 4 O and 1 In", "bonds_broken": "1 In–O, 1 Ga–O and 4 Zn–O", "bonds_made": "3 In–O, 1 Ga–O and 4 Zn–O"}, "over_the_lowest_eV": {"r²SCAN": 0.17, "HSE06": 0.39, "DD-PBE0": 0.41, "HISS": 0.85, "HSE06, relaxed": 0.4}, "share_of_the_defect's_time_in_r²SCAN": {"100 °C": "6%", "400 °C": "3%"}}, {"site": "O 90 (In2Zn2)", "film's_change": {"furthest_move": "Zn by 1.44 Å", "move_over_0.5_Å": "5 Zn, 10 O, 1 In and 1 Ga", "bonds_broken": "2 In–O and 6 Zn–O", "bonds_made": "4 In–O and 6 Zn–O"}, "over_the_lowest_eV": {"r²SCAN": 0.24, "HSE06": 0.4, "DD-PBE0": 0.42, "HISS": 0.8, "HSE06, relaxed": 0.33}, "share_of_the_defect's_time_in_r²SCAN": {"100 °C": "62%", "400 °C": "68%"}, "notes": ["Converging it again in HSE06 moved an atom by 0.5 Å, to the same structure as another site, so the two count once in relaxed HSE06."]}], "lowest_way_across_in_r²SCAN": {"steps": 17, "sites": "O 167 (In2Ga), O 90 (In2Zn2), O 96 (In3Zn), O 148 (InZn2), O 96 (In3Zn), O 148 (InZn2), O 155 (In3Zn), O 162 (In3Zn), O 77 (In2Zn3), O 167 (In2Ga)"}, "limiting_steps": [{"step": "one O shifts, by under 1.5 Å", "top": "a saddle", "sites": ["InZn2"], "O_moves_Å": 0.55, "film's_change": {"furthest_move": "O by 0.55 Å", "move_over_0.5_Å": "1 O", "bonds_broken": "1 Ga–O"}, "moving_O's_metals": "In at 2.07 Å (6 O), In at 2.13 Å (5 O)", "atoms_within_3.5_Å_of_the_moving_O_xyz": "O 0.00 0.00 0.00; In 1.98 0.33 -0.51; In -0.04 1.18 1.77; Ga -1.96 1.51 -0.68; O 1.67 2.05 0.91; Zn -1.30 -1.57 -1.94; O -1.83 1.92 1.09; O -2.58 -0.12 -1.43; O 0.00 -2.90 -1.21; O -1.05 2.26 -2.03; O 3.01 -0.34 1.40; O 1.96 1.30 -2.44; O -2.61 -2.24 0.39", "imaginary_wavenumber_cm⁻¹": 61, "over_the_lowest_site_eV": {"HSE06": 1.47, "DD-PBE0": 1.48, "HISS": 1.76, "HSE06, relaxed": 1.48}, "prefactor_from_r²SCAN's_lowest_site_THz": {"100 °C": 1300.0, "200 °C": 1000.0, "300 °C": 890.0, "400 °C": 830.0}, "share_of_the_network's_resistance_in_r²SCAN": {"100 °C": "24%", "400 °C": "16%"}}, {"step": "the film rearranges about the defect", "top": "a saddle", "sites": ["InZn2"], "O_moves_Å": 1.36, "film's_change": {"furthest_move": "O by 1.36 Å", "move_over_0.5_Å": "5 O, 1 In and 1 Zn", "bonds_broken": "2 In–O and 3 Zn–O", "bonds_made": "4 In–O"}, "moving_O's_metals": "In at 2.03 Å (6 O), In at 2.08 Å (5 O), Zn at 2.27 Å (6 O), In at 2.38 Å (6 O)", "imaginary_wavenumber_cm⁻¹": 78, "over_the_lowest_site_eV": {"r²SCAN": 1.32, "HSE06": 1.4, "DD-PBE0": 1.43, "HISS": 1.79, "HSE06, relaxed": 1.42}, "prefactor_from_r²SCAN's_lowest_site_THz": {"100 °C": 1600.0, "200 °C": 1200.0, "300 °C": 1100.0, "400 °C": 990.0}, "share_of_the_network's_resistance_in_r²SCAN": {"100 °C": "23%", "400 °C": "17%"}}, {"step": "the film rearranges about the defect", "top": "a saddle", "sites": ["In3Zn"], "film's_change": {"furthest_move": "O by 1.56 Å", "move_over_0.5_Å": "3 O and 1 Zn", "bonds_broken": "3 In–O and 2 Zn–O", "bonds_made": "2 In–O and 2 Zn–O"}, "moving_O's_metals": "Zn at 1.87 Å (4 O), Zn at 1.89 Å (4 O), In at 2.27 Å (6 O)", "imaginary_wavenumber_cm⁻¹": 76, "prefactor_from_r²SCAN's_lowest_site_THz": {"100 °C": 9500.0, "200 °C": 6700.0, "300 °C": 5600.0, "400 °C": 5000.0}, "share_of_the_network's_resistance_in_r²SCAN": {"100 °C": "19%", "400 °C": "11%"}, "sets_the_barrier_in": ["r²SCAN", "HSE06", "DD-PBE0", "HISS", "HSE06, relaxed"]}], "its_range_across_methods": {"eV": 0.62, "percent_of_their_mean": 39}, "that_barrier_plus_the_lowest_site's_formation_energy_eV": {"r²SCAN": 2.52, "HSE06": 2.68, "DD-PBE0": 3.35, "HISS": 3.88, "HSE06, relaxed": 2.75}, "plainly_relaxed_vacancies_over_the_lowest_site_in_r²SCAN_eV": {"least": 0.35, "median": 1.65}, "level_(+2/0)_between_the_lowest_forms,_from_the_conduction_edge_eV": {"r²SCAN": 0.68, "HSE06": 0.56, "DD-PBE0": 0.25, "HISS": 0.36, "HSE06, relaxed": 0.54}, "diffusivity": {"100 °C": {"log10_of_D_in_cm²/s": {"r²SCAN": -17.8, "HSE06": -19.0, "DD-PBE0": -19.2, "HISS": -24.4, "HSE06, relaxed": -19.1}, "range_in_decades": 6.6, "log10_of_D_at_the_edge": "the same"}, "200 °C": {"log10_of_D_in_cm²/s": {"r²SCAN": -14.6, "HSE06": -15.0, "DD-PBE0": -15.1, "HISS": -18.9, "HSE06, relaxed": -15.1}, "range_in_decades": 4.4, "log10_of_D_at_the_edge": "the same"}, "300 °C": {"log10_of_D_in_cm²/s": {"r²SCAN": -12.5, "HSE06": -12.7, "DD-PBE0": -12.7, "HISS": -15.4, "HSE06, relaxed": -12.6}, "range_in_decades": 2.9, "log10_of_D_at_the_edge": "the same"}, "400 °C": {"log10_of_D_in_cm²/s": {"r²SCAN": -11.0, "HSE06": -11.2, "DD-PBE0": -11.2, "HISS": -12.9, "HSE06, relaxed": -11.0}, "range_in_decades": 2.0, "log10_of_D_at_the_edge": "the same"}}, "Arrhenius_fit_of_D": {"activation_energy_eV": {"r²SCAN": 1.14}, "log10_of_D0_in_cm²/s": {"r²SCAN": -2.4, "DD-PBE0": -1.0, "HISS": 1.4, "HSE06, relaxed": -0.8}}, "notes": ["The defect was undone at 83 minima of charge +2, and gains of up to 0.56 eV were added back at 224 of all 660."], "run_times": ["rough r²SCAN relaxations of a search, in our DFT code, 317 runs (168 atoms): 59 to 1,562 s each on 4 vCPUs (AMD EPYC, Intel Xeon).", "rough r²SCAN searches for saddles, from guesses or nudged elastic bands, with their descents, in our DFT code, 392 runs (167 atoms): 86 to 5,521 s each on 4 vCPUs (AMD EPYC, Intel Xeon).", "rough r²SCAN nudged elastic bands with twice the images, and their saddles and descents, in our DFT code, 4 runs (167 atoms): 617 to 1,374 s each on 8 vCPUs (AMD EPYC).", "rough r²SCAN relaxations of a search, in our DFT code, 30 runs (168 atoms): 49 to 625 s each on 8 vCPUs (AMD EPYC, Intel Xeon).", "rough r²SCAN relaxations in a cell four times as large, in our DFT code, 6 runs (671 to 672 atoms): 219 to 692 s each on 16 vCPUs (AMD EPYC, Intel Xeon).", "r²SCAN relaxation and single point, in our DFT code, 9 runs (167 to 168 atoms): 144 to 766 s each on 8 vCPUs (AMD EPYC, Intel Xeon).", "single points in HSE06, DD-PBE0, HISS, with the search for lower states, in our DFT code, 19 runs (167 to 168 atoms): 39 to 73 s each on one H100.", "HSE06 relaxation and single point, in our DFT code, 8 runs (167 atoms): 22 to 36 s each on one H100.", "the whole cell's rough r²SCAN force constants, by finite differences, in our DFT code, 20 runs (167 to 168 atoms): 134 to 212 s each on one H100.", "r²SCAN saddle search and single point, in our DFT code, 10 runs (167 atoms): 179 to 843 s each on 8 vCPUs (AMD EPYC, Intel Xeon).", "HSE06 saddle search and single point, in our DFT code, 10 runs (167 atoms): 30 to 50 s each on one H100.", "the molecule O₂ in each method, in our DFT code (2 atoms): 43 s on one H200."]}